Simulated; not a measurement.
{"formula": "MnGa5", "space_group": "I4/mcm", "property": "orbital make-up of the electronic states", "method": {"name": "r²SCAN, with Löwdin's projections of the states", "program": "our DFT code", "known_error": "In our tests on 61 crystals, our DFT code and VASP agreed within 0.05 eV on a centre and 1 point on a share nine times in ten, but another choice of orbitals often changes a share by 10 to 60% of itself, and typically moves a centre by 0.1 eV, or by 0.3 for an early metal's d and 0.7 for a metal's p."}, "notes": ["Our DFT code projects the states on free atoms' orbitals, made orthogonal by Löwdin's method, and our own script averages over energy, so counts and shares are approximate.", "A shell's centre is the mean energy of the middle 80% of its filled states, over all its element's atoms, and its marks are the means around their 10% and 90% points. Its count includes its share of the bonds, so a formally empty shell has one too.", "Energies are from the Fermi level, and states are counted down to −12 eV, or −17 for Ga 4s and Ga 4p. A shell may have gaps between its marks, so its centre is a mean and needn't be a level. Weight in a distant band can pull a mark far out, and the centre too.", "Densities of states are of both spins, and are converged to about 5%, except beside narrow peaks and in dips. Those at the Fermi level are averaged over about 0.1 eV, so beside a steep edge they take in its tail.", "The rest of the states lies in shells that aren't named, such as most elements' outer s, or in no orbital, as between the atoms. Most metals' empty p shells aren't projected on, so their neighbours' counts and shares take in part of that weight.", "The remaining notes are on the crystal's structure and ground state.", "r²SCAN can give a metal moments that are too large, or that the real one lacks, and can choose the wrong order."], "structure": {"cell": {"a": 6.44, "c": 9.763}, "sites": [["Mn", "4a", 0, 0, 0.25], ["Ga", "4c", 0, 0, 0], ["Ga", "16l", 0.1541, 0.6541, 0.143]], "relaxed_in": "r²SCAN", "starting_structure": "a guess, made by putting other elements into another crystal's structure, and relaxing or resizing it with learned potentials"}, "values": {"filled_shells": {"Mn 3d": {"electrons_per_atom": 5.8, "centre_eV": -2.45, "lower_mark_eV": -4.3, "upper_mark_eV": -0.7}, "Ga 4s": {"electrons_per_atom": 1.1, "centre_eV": -5.94, "lower_mark_eV": -10.0, "upper_mark_eV": -1.5}, "Ga 4p": {"electrons_per_atom": 2.0, "centre_eV": -3.91, "lower_mark_eV": -8.9, "upper_mark_eV": -0.6}}, "states_at_the_fermi_level_per_eV_per_atom": 0.45, "mean_states_per_eV_per_atom_in_ranges_from_the_fermi_level": {"−1.5 to 0 eV": 0.48, "−0.3 to 0 eV": 0.46, "0 to 0.3 eV": 0.39, "0 to 1.5 eV": 0.41}, "shares_at_the_fermi_level_percent": {"Ga 4p": 55, "Mn 3d": 29, "Ga 4s": 13, "the rest": 3}, "states_at_the_fermi_level_per_eV_per_atom_of_its_element": {"Mn 3d": 0.78, "Ga 4s": 0.068, "Ga 4p": 0.3}}, "ground_state": {"method": "r²SCAN", "program": "our DFT code", "energy_above_hull_meV_per_atom": 89, "magnetic_order": "antiferromagnetic"}, "notes_on_the_results": {"notes": ["Within 1.5 eV of the Fermi level the density of states, per eV and atom and averaged over about 0.1 eV, is highest (0.58) at −1.45 eV. Within 1.5 eV of the Fermi level it is lowest (0.17) at the upper end of that range."]}, "run_times": {"this_property": ["Our DFT code, r²SCAN single point with density of states (24 atoms, 144 k-points, 700-point k-mesh for the density of states, spin-polarised): 2.1 min on 16 vCPUs (AMD EPYC)."]}}